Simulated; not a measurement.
{"material": "4H SiC(0001)A on P-3m1 MgO₂H₂(0001)", "family": "junctions of semiconductors and insulators", "design": {"substrate": "MgO2H2", "film": "SiC 4H", "fit": 1}, "method": "One abrupt interface between two stoichiometric slabs in vacuum, at 0 K, with the film strained to the substrate. Indices are on the axes of each space group's standard setting. Each crystal was relaxed beforehand in r²SCAN+rVV10 in VASP. The learned potential PET-MAD ranked its faces and endings, and with D3 chose the arrangement, and but for magnetic metals and some other magnets set the film's thinning and inner displacements and each slab's far face, which DFT holds as they are. r²SCAN+rVV10 in our DFT code (PAW, 480 eV, dipole correction) relaxed up to 6 Å on each side of the interface, and the same atoms of each slab alone, for up to three pairs of endings. The values are those of the pair whose joined cell has the lowest energy in that DFT, once their unlike far faces are allowed for. The joined cells have the same atoms, and what one far face costs more than another is taken from single points of the same method, on slabs as wide as one repeat of the ending, which have those far faces, as the potential relaxed them, under the same top. Band edges are those of the unstrained bulk crystals in HSE06, plus any spin–orbit shift, lined up by the atoms' potentials in each slab's middle, and followed to the interface along any field there.", "check_against_measurements": {"summary": "The valence offsets were compared with published measurements on 103 pairs, whatever face was measured, and the conduction offsets on 40, many of them derived from measured gaps. They were 0.91 and 0.93 eV off (root mean square). Half of the valence offsets were within 0.38 eV, but 19 missed by over 1 eV, and the worst by 3.9 eV. Sorted afterwards, those with a face that is said to be made neutral by a partly filled plane, or with a warning of a field, did no better than predicting no change, and those with a gap of over 6 eV were about 1.2 eV off. The work and the dipole are unchecked. About a fifth of the library was added after this comparison: most of its magnets, ordered alloys and semimetals, every crystal of over 24 atoms, and those with Pr, Nd or a noble gas.", "properties": {"valence offset": {"bar": "missed, with a mean error in a change of 0.92 eV, against a bar of 0.35 and 1.76 for predicting no change", "least_change_taken_as_resolved": "0.95 eV"}, "conduction offset": {"bar": "missed, with a mean error in a change of 0.70 eV, against a bar of 0.35 and 1.42 for predicting no change", "least_change_taken_as_resolved": "0.95 eV"}}}, "warnings": ["Nothing tests how far the two crystals would react in time, or whether this interface could be grown. Other faces, endings or oxygen contents can give very different values."], "caution": "Some of these results are doubtful; see the notes after them.", "substrate": {"formula": "MgO2H2", "space_group": "P-3m1", "lattice_lengths_A": [3.12, 3.12, 4.574], "face": "(0001)", "cells_in_the_ending": 1, "outer_planes_before_relaxing": "H, O at 1.0 Å, Mg at 2.0 Å", "on_the_relaxed_bare_face": "each element's outermost atom lies at a depth of 0.0 Å for H, 1.0 Å for O and 2.0 Å for Mg", "hse06_gap_eV": 6.54, "r2scan_rvv10_gap_without_spin_orbit_coupling_eV": 5.34, "spin_orbit_coupling_included": false, "bare_ionisation_energy_eV": 5.52, "bare_electron_affinity_eV": -1.03}, "film": {"formula": "SiC", "space_group": "P6_3mc (4H)", "lattice_lengths_A": [3.074, 3.074, 10.063], "face": "(0001)A", "cells_in_the_ending": 4, "outer_planes_before_relaxing": "C, Si₄ at 1.9 Å, C₄ at 2.5 Å", "on_the_relaxed_bare_face": "each element's outermost atom lies at a depth of 0.0 Å for C and 1.1 Å for Si", "note": "The lattice lengths are the unstrained crystal's, and the bare levels the strained film's.", "hse06_gap_eV": 3.14, "r2scan_rvv10_gap_without_spin_orbit_coupling_eV": 2.57, "spin_orbit_coupling_included": false, "bare_ionisation_energy_eV": 7.48, "bare_electron_affinity_eV": 4.34}, "fit": "4 cells of SiC(0001)A on 4 of MgO₂H₂(0001), with [1-210] along [11-20], in 33.7 Å² and 160 atoms; the film is strained by +1.5% and +1.5% in the plane and −0.3% along its normal", "values": {"valence_offset_eV": -1.26, "conduction_offset_eV": -4.66, "work_of_separation_J_per_m2": 0.23, "shortest_distance_across_A": 2.3, "interface_dipole_eV": 0.71, "alignment": "staggered (type II), with the lower conduction edge in SiC and the higher valence edge in MgO₂H₂"}, "standard_errors": {"valence_offset_eV": 0.1, "conduction_offset_eV": 0.1, "interface_dipole_eV": 0.1}, "definitions": {"valence_offset_eV": "The film's valence edge less the substrate's.", "conduction_offset_eV": "The film's conduction edge less the substrate's.", "work_of_separation_J_per_m2": "The energy to part the interface into two relaxed slabs, with the film still strained.", "shortest_distance_across_A": "The shortest distance between an atom of the substrate and one of the film.", "interface_dipole_eV": "How far joining raises the film's levels against the substrate's, from where a common vacuum level puts them.", "standard_errors": "Rough allowances for tied endings, a field in a slab, charge in r²SCAN's bands or a semimetal's gap on the k-mesh. They aren't statistical, and leave out the method's own error."}, "search": ["the learned potential PET-MAD, with D3's dispersion, relaxed 48 placings of 3 pairs of endings, and has a work of separation of 0.41 J/m² for this one", "MgO₂H₂ ends, before relaxing and in one cell of its face, in H, O at 1.0 Å, Mg at 2.0 Å", "SiC(0001)A is made neutral by a partly filled outer plane, and ends, before relaxing and in 4 cells of its face, in C, Si₄ at 1.9 Å, C₄ at 2.5 Å"], "other_endings": ["in the same DFT with SiC ending in another arrangement of the same planes, which ranks 0.02 J/m² behind: valence offset −1.24 eV, conduction offset −4.64 eV, dipole +0.92 eV and work of separation 0.27 J/m², with a bare ionisation energy of 7.67 eV for SiC and C–H nearest across (its joined cell's furthest atom, of C, moved 1.93 Å; less sure, for a field in a slab, next to no gap in the joined cell, states deep in a bare slab's gap, a rearranged joined cell and a rearranged bare slab)", "in the same DFT with SiC ending in Si₃, C₄ at 0.6 Å, Si₄ at 2.5 Å, which ranks 0.22 J/m² behind: valence offset +1.55 eV, conduction offset −1.85 eV, dipole +1.42 eV and work of separation 0.58 J/m², with a bare ionisation energy of 5.38 eV for SiC and Si–H nearest across (its joined cell's furthest atom, of H, moved 0.43 Å; less sure, for a field in a slab, next to no gap in the joined cell and states deep in a bare slab's gap)"], "bonding": "shortest distance across 2.30 Å (C–H, the film's atom first); contacts within 1.17 times their covalent radii and 0.7 Å of both atoms' shortest: none", "structure": {"cell_A": [[6.239, 0.0, 0.0], [-3.12, 5.404, 0.0], [0.0, 0.0, 57.6]], "symbols": "H O Mg O H H O Mg O H H O Mg O H H O Mg O H H O Mg O H H O Mg O H H O Mg O H H O Mg O H H O Mg O H H O Mg O H H O Mg O H H O Mg O H H O Mg O H H O Mg O H H O Mg O H H O Mg O H C C C Si Si Si Si C C C C Si Si Si Si C C C C Si Si Si Si C C C C Si Si Si Si C C C C Si Si Si Si C C C C Si Si Si Si C C C C Si Si Si Si C C C C Si Si Si Si C C C C Si Si Si Si C C C C Si Si Si Si C", "substrate_atoms": 80, "positions_from_the_learned_potential_A": [[1.57, 0.89, 6.99], [1.56, 0.9, 7.94], [-3.12, 5.4, 8.97], [0.01, 1.8, 10.01], [0.0, 1.8, 10.97], [1.56, 0.9, 11.59], [1.56, 0.9, 12.56], [0.0, 0.0, 13.59], [0.0, 1.8, 14.63], [0.0, 1.8, 15.6], [1.56, 0.9, 16.17], [1.56, 0.9, 17.13], [0.0, 0.0, 18.17], [0.0, 1.8, 19.21], [-0.01, 1.8, 20.17], [1.54, 0.92, 20.79], [1.55, 0.91, 21.74], [3.11, 5.4, 22.83], [-0.01, 1.8, 23.81], [-0.1, 1.76, 24.76], [0.01, 3.59, 6.99], [0.0, 3.6, 7.94], [-1.56, 2.7, 8.97], [-1.55, 4.5, 10.01], [-1.56, 4.5, 10.97], [0.0, 3.6, 11.59], [0.0, 3.6, 12.56], [-1.56, 2.7, 13.59], [-1.56, 4.5, 14.63], [-1.56, 4.5, 15.6], [0.0, 3.6, 16.17], [0.0, 3.6, 17.13], [-1.56, 2.7, 18.17], [-1.56, 4.5, 19.21], [-1.56, 4.5, 20.17], [0.01, 3.58, 20.78], [-0.0, 3.6, 21.74], [4.67, 2.7, 22.83], [-1.56, 4.5, 23.8], [-1.5, 4.54, 24.77], [4.69, 0.89, 6.99], [4.68, 0.9, 7.94], [0.0, 5.4, 8.97], [3.13, 1.8, 10.01], [3.12, 1.8, 10.97], [4.68, 0.9, 11.59], [4.68, 0.9, 12.56], [3.12, 0.0, 13.59], [3.12, 1.8, 14.63], [3.12, 1.8, 15.6], [4.68, 0.9, 16.17], [4.68, 0.9, 17.13], [3.12, 0.0, 18.17], [3.12, 1.8, 19.21], [3.12, 1.79, 20.17], [4.68, 0.91, 20.78], [4.67, 0.9, 21.73], [-0.01, 5.4, 22.79], [3.12, 1.78, 23.82], [3.15, 1.68, 24.77], [3.13, 3.59, 6.99], [3.12, 3.6, 7.94], [1.56, 2.7, 8.97], [1.57, 4.5, 10.01], [1.56, 4.5, 10.97], [3.12, 3.6, 11.59], [3.12, 3.6, 12.56], [1.56, 2.7, 13.59], [1.56, 4.5, 14.63], [1.56, 4.5, 15.6], [3.12, 3.6, 16.17], [3.12, 3.6, 17.13], [1.56, 2.7, 18.17], [1.56, 4.5, 19.21], [1.55, 4.51, 20.17], [3.09, 3.59, 20.81], [3.11, 3.6, 21.77], [1.55, 2.7, 22.85], [1.54, 4.52, 23.82], [1.47, 4.61, 24.77], [3.56, 0.26, 50.61], [0.49, 0.26, 50.6], [2.03, 2.92, 50.61], [5.14, 0.91, 50.12], [0.68, 3.98, 50.11], [3.39, 3.96, 50.12], [2.03, 1.15, 50.19], [5.15, 1.17, 48.22], [0.45, 3.84, 48.22], [3.61, 3.84, 48.22], [2.03, 1.15, 48.21], [3.58, 2.04, 47.62], [-1.09, 4.77, 47.62], [2.03, 4.75, 47.61], [0.48, 2.04, 47.62], [3.59, 2.05, 45.72], [-1.09, 4.75, 45.72], [2.03, 4.75, 45.72], [0.47, 2.05, 45.72], [5.15, 1.15, 45.11], [0.47, 3.85, 45.11], [3.59, 3.85, 45.11], [2.03, 1.15, 45.11], [5.15, 1.15, 43.22], [0.47, 3.85, 43.22], [3.59, 3.85, 43.22], [2.03, 1.15, 43.22], [-1.09, 2.95, 42.6], [3.59, 0.25, 42.6], [0.47, 0.25, 42.6], [2.03, 2.95, 42.6], [-1.09, 2.95, 40.7], [3.59, 0.25, 40.7], [0.47, 0.25, 40.7], [2.03, 2.95, 40.7], [5.15, 1.15, 40.09], [0.47, 3.85, 40.09], [3.59, 3.85, 40.09], [2.03, 1.15, 40.09], [5.15, 1.15, 38.2], [0.47, 3.85, 38.2], [3.59, 3.85, 38.2], [2.03, 1.15, 38.2], [3.59, 2.05, 37.58], [-1.09, 4.75, 37.58], [2.03, 4.75, 37.58], [0.47, 2.05, 37.58], [3.59, 2.05, 35.69], [-1.09, 4.75, 35.69], [2.03, 4.75, 35.69], [0.47, 2.05, 35.69], [5.15, 1.15, 35.07], [0.47, 3.85, 35.07], [3.59, 3.85, 35.07], [2.03, 1.15, 35.07], [5.15, 1.15, 33.18], [0.47, 3.85, 33.18], [3.59, 3.85, 33.18], [2.03, 1.15, 33.18], [-1.09, 2.95, 32.56], [3.59, 0.25, 32.56], [0.47, 0.25, 32.56], [2.03, 2.95, 32.56], [-1.09, 2.97, 30.67], [3.57, 0.24, 30.67], [0.49, 0.24, 30.67], [2.03, 2.95, 30.62], [5.15, 1.15, 30.19], [0.47, 3.86, 30.03], [3.6, 3.86, 30.03], [2.03, 1.15, 30.03], [5.16, 1.16, 28.41], [0.46, 3.86, 28.06], [3.61, 3.86, 28.05], [2.03, 1.14, 28.05], [3.65, 2.02, 27.6], [-1.08, 4.76, 27.32], [2.03, 4.82, 27.6], [0.42, 2.02, 27.61], [5.14, 1.15, 26.76]], "relaxed_positions_A": [[1.57, 0.89, 6.99], [1.56, 0.9, 7.94], [-3.12, 5.4, 8.97], [0.01, 1.8, 10.01], [0.0, 1.8, 10.97], [1.56, 0.9, 11.59], [1.56, 0.9, 12.56], [0.0, 0.0, 13.59], [0.0, 1.8, 14.63], [0.0, 1.8, 15.6], [1.56, 0.9, 16.17], [1.56, 0.9, 17.13], [0.0, 0.0, 18.17], [0.0, 1.8, 19.21], [-0.01, 1.8, 20.17], [1.53, 0.93, 20.78], [1.54, 0.91, 21.74], [3.11, 5.4, 22.8], [-0.02, 1.79, 23.82], [-0.11, 1.75, 24.77], [0.01, 3.59, 6.99], [0.0, 3.6, 7.94], [-1.56, 2.7, 8.97], [-1.55, 4.5, 10.01], [-1.56, 4.5, 10.97], [0.0, 3.6, 11.59], [0.0, 3.6, 12.56], [-1.56, 2.7, 13.59], [-1.56, 4.5, 14.63], [-1.56, 4.5, 15.6], [0.0, 3.6, 16.17], [0.0, 3.6, 17.13], [-1.56, 2.7, 18.17], [-1.56, 4.5, 19.21], [-1.56, 4.5, 20.17], [0.01, 3.57, 20.78], [-0.01, 3.59, 21.74], [4.67, 2.7, 22.8], [-1.57, 4.5, 23.8], [-1.47, 4.55, 24.75], [4.69, 0.89, 6.99], [4.68, 0.9, 7.94], [0.0, 5.4, 8.97], [3.13, 1.8, 10.01], [3.12, 1.8, 10.97], [4.68, 0.9, 11.59], [4.68, 0.9, 12.56], [3.12, 0.0, 13.59], [3.12, 1.8, 14.63], [3.12, 1.8, 15.6], [4.68, 0.9, 16.17], [4.68, 0.9, 17.13], [3.12, 0.0, 18.17], [3.12, 1.8, 19.21], [3.12, 1.79, 20.17], [4.68, 0.91, 20.78], [4.67, 0.9, 21.74], [-0.02, 5.39, 22.74], [3.11, 1.78, 23.83], [3.16, 1.62, 24.77], [3.13, 3.59, 6.99], [3.12, 3.6, 7.94], [1.56, 2.7, 8.97], [1.57, 4.5, 10.01], [1.56, 4.5, 10.97], [3.12, 3.6, 11.59], [3.12, 3.6, 12.56], [1.56, 2.7, 13.59], [1.56, 4.5, 14.63], [1.56, 4.5, 15.6], [3.12, 3.6, 16.17], [3.12, 3.6, 17.13], [1.56, 2.7, 18.17], [1.56, 4.5, 19.21], [1.55, 4.51, 20.17], [3.08, 3.59, 20.81], [3.1, 3.59, 21.77], [1.54, 2.69, 22.82], [1.53, 4.51, 23.83], [1.42, 4.63, 24.77], [3.58, 0.27, 50.63], [0.51, 0.27, 50.62], [2.04, 2.93, 50.63], [5.16, 0.92, 50.14], [0.7, 3.98, 50.13], [3.4, 3.97, 50.14], [2.04, 1.16, 50.21], [5.17, 1.18, 48.24], [0.47, 3.85, 48.24], [3.63, 3.85, 48.24], [2.05, 1.16, 48.23], [3.59, 2.05, 47.64], [-1.07, 4.78, 47.64], [2.05, 4.76, 47.63], [0.5, 2.05, 47.64], [3.61, 2.06, 45.74], [-1.07, 4.76, 45.74], [2.05, 4.76, 45.74], [0.49, 2.06, 45.74], [5.17, 1.16, 45.13], [0.49, 3.86, 45.13], [3.61, 3.86, 45.13], [2.05, 1.16, 45.13], [5.17, 1.16, 43.24], [0.49, 3.86, 43.24], [3.61, 3.86, 43.24], [2.05, 1.16, 43.24], [-1.07, 2.96, 42.62], [3.61, 0.26, 42.62], [0.49, 0.26, 42.62], [2.05, 2.96, 42.62], [-1.07, 2.96, 40.72], [3.61, 0.26, 40.72], [0.49, 0.26, 40.72], [2.05, 2.96, 40.72], [5.17, 1.16, 40.11], [0.49, 3.86, 40.11], [3.61, 3.86, 40.11], [2.05, 1.16, 40.11], [5.17, 1.16, 38.22], [0.49, 3.86, 38.22], [3.61, 3.86, 38.22], [2.05, 1.16, 38.22], [3.61, 2.06, 37.6], [-1.07, 4.76, 37.6], [2.05, 4.76, 37.6], [0.49, 2.06, 37.6], [3.61, 2.06, 35.7], [-1.07, 4.76, 35.7], [2.05, 4.76, 35.7], [0.49, 2.06, 35.7], [5.17, 1.16, 35.09], [0.49, 3.86, 35.09], [3.61, 3.86, 35.09], [2.05, 1.16, 35.09], [5.17, 1.16, 33.2], [0.49, 3.86, 33.2], [3.61, 3.86, 33.2], [2.05, 1.16, 33.2], [-1.07, 2.96, 32.58], [3.61, 0.26, 32.58], [0.49, 0.26, 32.58], [2.05, 2.96, 32.58], [-1.07, 2.98, 30.69], [3.59, 0.25, 30.69], [0.5, 0.25, 30.69], [2.05, 2.96, 30.66], [5.17, 1.16, 30.21], [0.49, 3.86, 30.03], [3.61, 3.86, 30.03], [2.05, 1.16, 30.03], [5.17, 1.16, 28.42], [0.48, 3.87, 28.08], [3.62, 3.87, 28.07], [2.05, 1.15, 28.08], [3.65, 2.04, 27.62], [-1.07, 4.77, 27.23], [2.05, 4.81, 27.62], [0.44, 2.04, 27.62], [5.16, 1.16, 26.77]], "largest_force_eV_per_A": 0.036}, "notes_on_the_results": {"warnings": ["The slab of SiC carries a field, by which its levels are put 0.65 eV lower at the interface than in its middle. The values are less sure for that.", "Alone, the slab of SiC has states deep in its gap, as a face that isn't fully reconstructed does. Its bare levels, the dipole and the work may therefore be far from a real surface's, and so may the line-up where the crystals hardly bond.", "The joined cell has next to no gap in r²SCAN, so the offsets depend on how the states there are filled.", "The joined cell has rearranged, moving an atom of C in SiC by 2.1 Å, and another search could end elsewhere.", "Alone, the slab of SiC has rearranged, moving an atom of C by 1.9 Å. Its bare levels are that slab's, and the work is measured against it.", "The comparison with measurements ranked the pairs of endings by their works of separation less the learned potential's costs of cutting their faces, and wasn't repeated with this ranking."]}, "run_times": ["structure search with the learned potential PET-MAD and D3 (160 atoms): 641 s on 16 vCPUs (AMD EPYC).", "r²SCAN+rVV10 potentials and edges of a bulk crystal in our DFT code, 2 runs (5 to 8 atoms): 3 to 9 s each on 16 vCPUs (AMD EPYC).", "HSE06 band edges of a bulk crystal in our DFT code, 2 runs (5 to 8 atoms): 6 to 7 s each on 16 vCPUs (AMD EPYC).", "r²SCAN+rVV10 relaxation of a slab in our DFT code, 7 runs (80 to 160 atoms): 79 to 771 s each on 16 vCPUs (AMD EPYC, Intel Xeon).", "r²SCAN+rVV10 single point of a slab in our DFT code, 7 runs (80 to 160 atoms): 26 to 124 s each on 16 vCPUs (AMD EPYC, Intel Xeon).", "r²SCAN+rVV10 single points of two or three slabs that differ in their far faces, for the ranking, in our DFT code, 2 runs (80 to 112 atoms): 279 to 412 s each on 16 vCPUs (Intel Xeon).", "HSE06 band edges of MgO₂H₂, at listed points and over the zone, in our DFT code (5 atoms): 18 s on 16 vCPUs (Intel Xeon).", "HSE06 band edges of SiC, at listed points and over the zone, in our DFT code (8 atoms): 7 s on 16 vCPUs (AMD EPYC)."]}